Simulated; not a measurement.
{"material": "Fdd2 Ag₂O₃(010) on Pnma Sr₃GeO(100)", "family": "junctions of semiconductors and insulators", "design": {"substrate": "Sr3GeO", "film": "Ag2O3", "fit": 1}, "method": "Our DFT code. r²SCAN+rVV10 with PAW at 480 eV and a dipole correction, on two stoichiometric slabs that meet at one interface, in vacuum. A metal's slab is about 12 Å thick, and another's about 18 to 22 Å, or less in the densest crystals. The learned potential PET-MAD, with D3, thins the strained film, relaxes each slab's far face, and searches the placings of a few stored endings. It moves a magnetic metal, and some other magnets, only as a whole, and those thin as a usual metal does. For up to three pairs of endings, DFT then relaxes up to 6 Å on each side of the interface, with the rest of the film rigid, and the same atoms of each slab alone. The values are those of the pair with the highest work of separation less the cost of its two cuts, which is the potential's less what the bare slabs gain in DFT. Band edges are the unstrained bulk crystals' in HSE06, plus spin–orbit shifts from r²SCAN in VASP where an element is as heavy as Cu (in a magnet, only with Se, Br, Te or I). They are lined up by the atoms' potentials in each slab's middle, and followed to the interface along any field there. Where a metal's carriers enter r²SCAN's own bands, they are read just behind the relaxed atoms. The crystals were relaxed once beforehand in VASP's r²SCAN+rVV10, and PET-MAD ranked their faces.", "check_against_measurements": {"summary": "The valence offsets were compared with published measurements on 103 pairs, whatever face was measured, and the conduction offsets on 40, many of them derived from measured gaps. They were 0.91 and 0.93 eV off (root mean square). Half of the valence offsets were within 0.38 eV, but 19 missed by over 1 eV, and the worst by 3.9 eV. Sorted afterwards, those with a face that is said to be made neutral by a partly filled plane, or with a warning of a field, did no better than predicting no change, and those with a gap of over 6 eV were about 1.2 eV off. The work and the dipole are unchecked. About a fifth of the library was added after this comparison: most of its magnets, ordered alloys and semimetals, every crystal of over 24 atoms, and those with Pr, Nd or a noble gas.", "properties": {"valence offset": {"bar": "missed, with a mean error in a change of 0.92 eV, against a bar of 0.35 and 1.76 for predicting no change", "least_change_taken_as_resolved": "0.95 eV"}, "conduction offset": {"bar": "missed, with a mean error in a change of 0.70 eV, against a bar of 0.35 and 1.42 for predicting no change", "least_change_taken_as_resolved": "0.95 eV"}}}, "known_limit": "Our DFT code often warns that a k-mesh, which is shifted off Γ, lacks the crystal's symmetry. For 107 bulk crystals with that warning, the HSE06 gaps were within 0.1 eV of VASP's. Its effect on the slabs is untested.", "no_result": "In the learned potential PET-MAD the two crystals' atoms mix at once, so the search found no abrupt interface.", "run_times": ["r²SCAN+rVV10 potentials and edges of a bulk crystal in our DFT code, 2 runs (10 to 20 atoms): 9 to 10 s each on 16 vCPUs (AMD EPYC, Intel Xeon).", "HSE06 band edges of a bulk crystal in our DFT code (10 atoms): 29 s on 16 vCPUs (Intel Xeon).", "HSE06 band edges of a bulk crystal in our DFT code (20 atoms): 9 s on 60 vCPUs (AMD EPYC)."]}